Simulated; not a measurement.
{"material": "P6₃/mmc Co(0001) on Fm-3m Mg₂Sn(111)", "family": "metals on semiconductors and insulators", "design": {"substrate": "Mg2Sn", "film": "Co", "fit": 1}, "method": "One abrupt interface between two stoichiometric slabs in vacuum, at 0 K, with the film strained to the substrate. Indices are on the axes of each space group's standard setting. Each crystal was relaxed beforehand in r²SCAN+rVV10 in VASP. The learned potential PET-MAD ranked its faces and endings, and with D3 chose the arrangement, and but for magnetic metals and some other magnets set the film's thinning and inner displacements and each slab's far face, which DFT holds as they are. r²SCAN+rVV10 in our DFT code (PAW, 480 eV, dipole correction) relaxed up to 6 Å on each side of the interface, and the same atoms of each slab alone, for up to three pairs of endings. The values are those of the pair with the highest work of separation less the cost of its two cuts, which is the potential's less what the bare slabs gain in DFT. Band edges are those of the unstrained bulk crystals in HSE06, plus any spin–orbit shift from r²SCAN in VASP, lined up by the atoms' potentials in each slab's middle, and followed to the interface along any field there.", "check_against_measurements": {"summary": "The barriers were compared with published measurements on 249 pairs, whatever face was measured and with a pair's two barriers related by its measured gap, and were 0.45 eV off for electrons and 0.53 for holes (root mean square), with the largest misses on wide gaps. Their differences between two substrates under one metal beat predicting none, though for electrons only narrowly without the gaps of over 5 eV, but those between two metals on one substrate didn't: they were 0.44 eV off against 0.38, though 70% of those measured at 0.2 eV or more had the right sign. The works were compared with those of 62 pairs, mostly from liquid drops on ceramics or glass and then raised by 28% (the median by which the solid metals' calculated surface energies exceed their liquids' measured surface tensions), and were 0.76 J/m² too high on average, most of all on nitrides, SiC and diamond, and their differences were worse than predicting none (1.04 against 0.54 J/m²). The dipole is unchecked. Where two metals' barriers were calculated to differ by 0.65 eV or more, the measured difference was typically a third of that, so a ranking of metals is the calculation's, and may not hold in real contacts. The 25 electron barriers that were calculated at 0.6 eV or less, with 1.5 eV or more for holes, were 0.5 eV too low on average. About a fifth of the library was added after this comparison: most of its magnets, ordered alloys and semimetals, every crystal of over 24 atoms, and those with Pr, Nd or a noble gas. Eleven electron barriers with those metals, seven of them Cr's, were then 0.77 eV off, or 0.43 without Cr on BN, which was 2.2 eV too low. Three more were stopped unfinished.", "properties": {"electron barrier": {"bar": "missed, with an error in a change of substrate of 0.63 eV, against a bar of 0.40 and 1.31 for predicting no change", "least_change_taken_as_resolved": "0.65 eV"}, "hole barrier": {"bar": "missed, with an error in a change of substrate of 0.80 eV, against a bar of 0.40 and 1.71 for predicting no change", "least_change_taken_as_resolved": "0.8 eV"}}, "failed": {"a barrier's change between two metals on one substrate": "an error of 0.44 eV, against a bar of 0.40 and 0.38 for predicting no change", "work of separation": "an error in a change of 1.04 J/m², against a bar of 0.45 and 0.54 for predicting no change"}}, "known_limit": "Against measurements of liquid metals on crystals with a gap, this method's works of separation did worse than predicting no change. They are those of ideal, clean faces, and can be many times the measured ones, above all on diamond, SiC and nitrides. Our DFT code often warns that a k-mesh, which is shifted off Γ, lacks the crystal's symmetry. For 107 bulk crystals with that warning, the HSE06 gaps were within 0.1 eV of VASP's. Its effect on the slabs is untested.", "warnings": ["Nothing tests how far the two crystals would react in time, or whether this interface could be grown. Other faces, endings or oxygen contents can give very different values."], "caution": "Some of these results are doubtful; see the notes after them.", "substrate": {"formula": "Mg2Sn", "space_group": "Fm-3m", "lattice_lengths_A": [6.737, 6.737, 6.737], "face": "(111)", "cells_in_the_ending": 1, "outer_planes_before_relaxing": "Mg, Sn at 1.0 Å, Mg at 1.9 Å", "on_the_relaxed_bare_face": "each element's outermost atom lies at a depth of 0.0 Å for Mg and 0.6 Å for Sn", "hse06_gap_eV": 0.04, "r2scan_rvv10_gap_without_spin_orbit_coupling_eV": 0.2, "spin_orbit_coupling_included": true, "bare_ionisation_energy_eV": 3.21, "bare_electron_affinity_eV": 3.17}, "film": {"formula": "Co", "space_group": "P6_3/mmc", "lattice_lengths_A": [2.466, 2.466, 4.003], "face": "(0001)", "cells_in_the_ending": 1, "outer_planes_before_relaxing": "Co, Co at 2.0 Å", "note": "The lattice lengths are the unstrained crystal's, and the bare levels the strained film's.", "bare_work_function_eV": 5.28}, "fit": "4 cells of Co(0001) on 1 of Mg₂Sn(111), with [2-1-10] along [10-1], in 19.7 Å² and 42 atoms; the film is strained by −3.4% and −3.4% in the plane and +3.8% along its normal", "values": {"electron_barrier_eV": -0.18, "hole_barrier_eV": 0.22, "work_of_separation_J_per_m2": 1.85, "shortest_distance_across_A": 2.6, "interface_dipole_eV": 2.28}, "standard_errors": {"electron_barrier_eV": 0.2, "hole_barrier_eV": 0.2, "interface_dipole_eV": 0.2}, "definitions": {"electron_barrier_eV": "The substrate's conduction edge less the Fermi level.", "hole_barrier_eV": "The Fermi level less the substrate's valence edge.", "work_of_separation_J_per_m2": "The energy to part the interface into two relaxed slabs, with the film still strained.", "shortest_distance_across_A": "The shortest distance between an atom of the substrate and one of the film.", "interface_dipole_eV": "How far joining raises the film's levels against the substrate's, from where a common vacuum level puts them.", "standard_errors": "Rough allowances for tied endings, a field in a slab, charge in r²SCAN's bands or a semimetal's gap on the k-mesh. They aren't statistical, and leave out the method's own error."}, "search": ["the learned potential PET-MAD, with D3's dispersion, relaxed 32 placings, and has a work of separation of 2.51 J/m² for this one", "Mg₂Sn ends, before relaxing and in one cell of its face, in Mg, Sn at 1.0 Å, Mg at 1.9 Å", "Co ends, before relaxing and in one cell of its face, in Co, Co at 2.0 Å", "the potential has no spin, and was given Ni in place of Co", "in the search, ferromagnetic Co kept its bulk's structure throughout"], "other_endings": [], "bonding": "shortest distance across 2.60 Å (Co–Mg, the film's atom first); contacts within 1.17 times their covalent radii and 0.7 Å of both atoms' shortest: Co–Mg 15.3 per nm² at 2.60–2.61 Å, Co–Sn 15.3 per nm² at 2.81–2.82 Å", "structure": {"cell_A": [[4.764, 0.0, 0.0], [-2.382, 4.126, 0.0], [0.0, 0.0, 46.08]], "symbols": "Mg Sn Mg Mg Sn Mg Mg Sn Mg Mg Sn Mg Mg Sn Mg Mg Sn Mg Co Co Co Co Co Co Co Co Co Co Co Co Co Co Co Co Co Co Co Co Co Co Co Co", "substrate_atoms": 18, "positions_from_the_learned_potential_A": [[-2.38, 4.13, 6.57], [2.38, 1.37, 7.22], [0.0, 2.75, 8.31], [2.39, 1.37, 10.19], [0.0, 2.75, 11.2], [0.0, 0.0, 12.17], [0.0, 2.75, 14.12], [0.0, 0.0, 15.09], [2.38, 1.38, 16.06], [0.0, 0.0, 18.01], [2.38, 1.38, 18.98], [0.0, 2.75, 19.95], [2.38, 1.38, 21.9], [-0.0, 2.75, 22.87], [-2.38, 4.12, 23.89], [0.01, 2.74, 25.72], [-2.38, 4.12, 26.88], [2.39, 1.37, 27.04], [2.39, 1.37, 39.51], [1.19, 0.68, 37.43], [2.39, 1.37, 35.36], [1.19, 0.68, 33.28], [2.39, 1.37, 31.2], [1.19, 0.68, 29.13], [0.0, 1.37, 39.51], [3.58, 0.68, 37.43], [0.0, 1.37, 35.36], [3.58, 0.68, 33.28], [0.0, 1.37, 31.2], [3.58, 0.68, 29.13], [1.19, 3.43, 39.51], [0.0, 2.75, 37.43], [1.19, 3.43, 35.36], [0.0, 2.75, 33.28], [1.19, 3.43, 31.2], [0.0, 2.75, 29.13], [-1.19, 3.43, 39.51], [2.39, 2.75, 37.43], [-1.19, 3.43, 35.36], [2.39, 2.75, 33.28], [-1.19, 3.43, 31.2], [2.39, 2.75, 29.13]], "relaxed_positions_A": [[-2.38, 4.13, 6.57], [2.38, 1.37, 7.22], [0.0, 2.75, 8.31], [2.39, 1.37, 10.19], [0.0, 2.75, 11.2], [0.0, 0.0, 12.17], [0.0, 2.75, 14.12], [0.0, 0.0, 15.09], [2.38, 1.38, 16.06], [0.0, 0.0, 18.01], [2.38, 1.38, 18.98], [0.0, 2.75, 19.95], [2.38, 1.38, 21.9], [0.0, 2.75, 22.87], [-2.38, 4.13, 23.84], [-0.0, 2.75, 25.69], [-2.39, 4.12, 26.82], [2.38, 1.37, 27.08], [2.39, 1.36, 39.5], [1.2, 0.68, 37.43], [2.39, 1.36, 35.35], [1.19, 0.68, 33.34], [2.38, 1.37, 31.26], [1.18, 0.67, 29.28], [0.01, 1.36, 39.5], [3.58, 0.68, 37.43], [0.01, 1.36, 35.35], [3.57, 0.68, 33.34], [-0.0, 1.37, 31.25], [3.59, 0.67, 29.28], [1.2, 3.43, 39.5], [0.01, 2.74, 37.43], [1.2, 3.43, 35.35], [0.0, 2.74, 33.34], [1.19, 3.43, 31.25], [0.0, 2.74, 29.29], [-1.18, 3.43, 39.5], [2.39, 2.74, 37.43], [-1.18, 3.43, 35.35], [2.38, 2.74, 33.34], [-1.19, 3.43, 31.26], [2.38, 2.76, 29.28]], "largest_force_eV_per_A": 0.045}, "notes_on_the_results": {"warnings": ["r²SCAN all but closes Mg₂Sn's gap, so its edges are less sure.", "The Fermi level has reached r²SCAN's own conduction band, whose carriers hold it back, so the barriers are less sure. The edges are read just behind the relaxed atoms.", "A negative barrier's size isn't reliable, since the edges were corrected after the charge had settled, and the k-mesh misses the band's extremum. It means that there is little or no barrier, and that the other is about the gap."]}, "run_times": ["structure search with the learned potential PET-MAD and D3 (42 atoms): 83 s on 16 vCPUs (AMD EPYC).", "r²SCAN+rVV10 potentials and edges of a bulk crystal in our DFT code (3 atoms): 4 s on 16 vCPUs (AMD EPYC).", "HSE06 band edges of a bulk crystal in our DFT code (3 atoms): 6 s on 16 vCPUs (AMD EPYC).", "r²SCAN+rVV10 relaxation of a slab in our DFT code, 3 runs (18 to 42 atoms): 22 to 371 s each on 16 vCPUs (AMD EPYC).", "r²SCAN+rVV10 single point of a slab in our DFT code, 3 runs (18 to 42 atoms): 15 to 265 s each on 16 vCPUs (AMD EPYC)."]}